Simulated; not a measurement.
{"formula": "Ba4As2O", "space_group": "I4mm", "property": "effective masses", "method": {"name": "r²SCAN+rVV10 without spin–orbit coupling or phonons, as the bare bands' conductivity masses, averaged over each edge's carriers at 300 K", "program": "The DFT code and BoltzTraP2 26.3.1", "known_error": "In our tests against HSE06 with spin–orbit coupling, r²SCAN's mean masses were 8% off for the electrons of 12 semiconductors and 13% off for the holes of nine, which were mostly too light."}, "notes": ["A carrier's mass is the harmonic mean over directions.", "The distance to the next band is the least at one k-point, among the states within 0.1 eV of the edge.", "Coordinates of k are in the reciprocal axes of the conventional cell."], "caution": "The crystal's structure or ground state is in some doubt; see the notes after the results.", "values": {"electron_mass_mₑ": 0.3, "electron_masses_by_direction_mₑ": {"in the ab plane": 0.22, "along c": 0.88}, "electron_density_of_states_mass_mₑ": 0.33, "effective_density_of_conduction_states_at_300_K_per_cm3": 4.8e+18, "conduction_bottom_at": "zone-boundary point k = (0, 0, 1)", "distance_to_the_next_conduction_band_eV": 0.44, "hole_mass_mₑ": 0.43, "hole_masses_by_direction_mₑ": {"in the ab plane": 0.31, "along c": 1.7}, "hole_density_of_states_mass_mₑ": 0.91, "effective_density_of_valence_states_at_300_K_per_cm3": 2.2e+19, "valence_top_at": "zone-boundary point k = (0, 0, 1)", "distance_to_the_next_valence_band_eV": 0.0}, "structure": {"cell": {"a": 5.103, "c": 17.462}, "sites": [["Ba", "2a", 0, 0, 0], ["Ba", "2a", 0, 0, 0.354], ["Ba", "4b", 0, 0.5, 0.1724], ["As", "2a", 0, 0, 0.5366], ["As", "2a", 0, 0, 0.8075], ["O", "2a", 0, 0, 0.1531]], "relaxed_in": "r²SCAN+rVV10", "starting_structure": "a guess, made by putting other elements into another crystal's structure, and relaxing or resizing it with learned potentials"}, "ground_state": {"method": "r²SCAN+rVV10", "program": "dft", "energy_above_hull_meV_per_atom": 0, "magnetic_order": "none"}, "notes_on_the_results": {"notes": ["Two bands meet at the valence top, to within 5 meV.", "The remaining notes are on the crystal's structure and ground state.", "At its size, the gap in r²SCAN+rVV10 is typically 20 to 40% too narrow, by our tests, and can be under half the real one."]}, "run_times": {"this_property": ["r²SCAN+rVV10 single point with band energies, 2 runs (7 atoms, 100 k-points): 7 s (bands at 1 k-point) and 20 s (bands at 30 k-points) on 4 vCPUs (AMD EPYC).", "r²SCAN+rVV10 single point with band energies, 5 runs (7 atoms, 100 k-points): from 9 s (bands at 152 k-points) to 19 s (bands at 320 k-points) on 16 vCPUs (AMD EPYC), summing to 66 s.", "BoltzTraP2, band interpolation and Boltzmann transport (7 atoms, 4 bands, 472 irreducible k-points): 10 s on 4 vCPUs (Intel Xeon).", "Together these used 20 vCPU-minutes."]}}